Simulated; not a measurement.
{"material": "C2/c Ta₂O₅(100) on Pca2₁ HfO₂(210)", "family": "junctions of semiconductors and insulators", "design": {"substrate": "HfO2 Pca2_1", "film": "Ta2O5", "fit": 1}, "method": "One abrupt interface between two stoichiometric slabs in vacuum, at 0 K, with the film strained to the substrate. Indices are on the axes of each space group's standard setting. Each crystal was relaxed beforehand in r²SCAN+rVV10 in VASP. The learned potential PET-MAD ranked its faces and endings, and with D3 chose the arrangement, and but for magnetic metals and some other magnets set the film's thinning and inner displacements and each slab's far face, which DFT holds as they are. r²SCAN+rVV10 in our DFT code (PAW, 480 eV, dipole correction) relaxed up to 6 Å on each side of the interface, and the same atoms of each slab alone, for up to three pairs of endings. The values are those of the pair with the highest work of separation less the cost of its two cuts, which is the potential's less what the bare slabs gain in DFT. Band edges are those of the unstrained bulk crystals in HSE06, plus any spin–orbit shift from r²SCAN in VASP, lined up by the atoms' potentials in each slab's middle, and followed to the interface along any field there.", "check_against_measurements": {"summary": "The valence offsets were compared with published measurements on 103 pairs, whatever face was measured, and the conduction offsets on 40, many of them derived from measured gaps. They were 0.91 and 0.93 eV off (root mean square). Half of the valence offsets were within 0.38 eV, but 19 missed by over 1 eV, and the worst by 3.9 eV. Sorted afterwards, those with a face that is said to be made neutral by a partly filled plane, or with a warning of a field, did no better than predicting no change, and those with a gap of over 6 eV were about 1.2 eV off. The work and the dipole are unchecked. About a fifth of the library was added after this comparison: most of its magnets, ordered alloys and semimetals, every crystal of over 24 atoms, and those with Pr, Nd or a noble gas.", "properties": {"valence offset": {"bar": "missed, with a mean error in a change of 0.92 eV, against a bar of 0.35 and 1.76 for predicting no change", "least_change_taken_as_resolved": "0.95 eV"}, "conduction offset": {"bar": "missed, with a mean error in a change of 0.70 eV, against a bar of 0.35 and 1.42 for predicting no change", "least_change_taken_as_resolved": "0.95 eV"}}}, "known_limit": "Our DFT code often warns that a k-mesh, which is shifted off Γ, lacks the crystal's symmetry. For 107 bulk crystals with that warning, the HSE06 gaps were within 0.1 eV of VASP's. Its effect on the slabs is untested.", "warnings": ["This is the B form of Ta₂O₅, which is made under pressure, and not the form of usual films.", "Nothing tests how far the two crystals would react in time, or whether this interface could be grown. Other faces, endings or oxygen contents can give very different values."], "substrate": {"formula": "HfO2", "space_group": "Pca2_1", "lattice_lengths_A": [5.223, 5.015, 5.037], "face": "(210)", "cells_in_the_ending": 1, "outer_planes_before_relaxing": "HfO, HfO at 0.3 Å, O₃ at 0.7 Å, O₂ at 1.1 Å", "on_the_relaxed_bare_face": "each element's outermost atom lies at a depth of 0.0 Å for O and 0.7 Å for Hf", "hse06_gap_eV": 6.04, "r2scan_rvv10_gap_without_spin_orbit_coupling_eV": 4.95, "spin_orbit_coupling_included": true, "bare_ionisation_energy_eV": 7.76, "bare_electron_affinity_eV": 1.72}, "film": {"formula": "Ta2O5", "space_group": "C2/c", "lattice_lengths_A": [12.798, 4.838, 5.511], "face": "(100)", "cells_in_the_ending": 1, "outer_planes_before_relaxing": "O₂, Ta₂ at 0.8 Å, O₂ at 1.2 Å, O₂ at 2.5 Å", "on_the_relaxed_bare_face": "each element's outermost atom lies at a depth of 0.0 Å for O and 0.7 Å for Ta", "note": "The lattice lengths are the unstrained crystal's, and the bare levels the strained film's.", "hse06_gap_eV": 4.69, "r2scan_rvv10_gap_without_spin_orbit_coupling_eV": 3.68, "spin_orbit_coupling_included": true, "bare_ionisation_energy_eV": 8.71, "bare_electron_affinity_eV": 4.02}, "fit": "2 cells of Ta₂O₅(100) on 1 of HfO₂(210), with [010] along [001], in 57.0 Å² and 180 atoms; the film is strained by +4.1% and +2.6% in the plane and −2.2% along its normal", "values": {"valence_offset_eV": -0.3, "conduction_offset_eV": -1.65, "work_of_separation_J_per_m2": 2.05, "shortest_distance_across_A": 2.01, "interface_dipole_eV": 0.64, "alignment": "staggered (type II), with the lower conduction edge in Ta₂O₅ and the higher valence edge in HfO₂"}, "standard_errors": {}, "definitions": {"valence_offset_eV": "The film's valence edge less the substrate's.", "conduction_offset_eV": "The film's conduction edge less the substrate's.", "work_of_separation_J_per_m2": "The energy to part the interface into two relaxed slabs, with the film still strained.", "shortest_distance_across_A": "The shortest distance between an atom of the substrate and one of the film.", "interface_dipole_eV": "How far joining raises the film's levels against the substrate's, from where a common vacuum level puts them."}, "search": ["the learned potential PET-MAD, with D3's dispersion, relaxed 32 placings, and has a work of separation of 2.00 J/m² for this one", "HfO₂ ends, before relaxing and in one cell of its face, in HfO, HfO at 0.3 Å, O₃ at 0.7 Å, O₂ at 1.1 Å", "Ta₂O₅ ends, before relaxing and in one cell of its face, in O₂, Ta₂ at 0.8 Å, O₂ at 1.2 Å, O₂ at 2.5 Å"], "other_endings": [], "bonding": "shortest distance across 2.01 Å (Ta–O, the film's atom first); contacts within 1.17 times their covalent radii and 0.7 Å of both atoms' shortest: Ta–O 3.5 per nm² at 2.01 Å, O–Hf 5.3 per nm² at 2.02–2.67 Å", "structure": {"cell_A": [[5.037, 0.0, 0.0], [0.0, 11.308, 0.0], [0.0, 0.0, 50.4]], "symbols": "O Hf Hf O O O O O O Hf Hf O O Hf Hf O O O O O O Hf Hf O O Hf Hf O O O O O O Hf Hf O O Hf Hf O O O O O O Hf Hf O O Hf Hf O O O O O O Hf Hf O O Hf Hf O O O O O O Hf Hf O O Hf Hf O O O O O O Hf Hf O O Hf Hf O O O O O O Hf Hf O O O Ta Ta O O O O O O Ta Ta O O O O Ta Ta O O O O O O Ta Ta O O O O Ta Ta O O O O O O Ta Ta O O O O Ta Ta O O O O O O Ta Ta O O O O Ta Ta O O O O O O Ta Ta O O O O Ta Ta O O O O O O Ta Ta O O", "substrate_atoms": 96, "positions_from_the_learned_potential_A": [[0.89, 6.33, 6.91], [2.06, 5.0, 7.73], [0.14, 10.59, 7.58], [1.14, 0.82, 6.91], [1.35, 8.99, 7.69], [3.92, 8.88, 7.85], [0.92, 3.38, 7.88], [3.43, 3.36, 7.95], [3.42, 0.03, 8.27], [2.26, 1.74, 8.3], [0.12, 7.4, 8.42], [3.45, 6.15, 8.62], [0.9, 10.84, 9.39], [2.62, 9.5, 9.28], [4.83, 3.63, 9.57], [0.98, 5.5, 9.43], [1.15, 2.04, 10.0], [3.68, 1.97, 10.2], [1.32, 8.01, 10.12], [3.85, 7.97, 10.31], [3.19, 4.41, 10.62], [2.59, 6.34, 10.65], [4.98, 0.49, 10.97], [3.27, 10.61, 10.92], [0.64, 3.85, 11.64], [2.44, 2.75, 11.7], [0.01, 8.21, 11.99], [0.72, 10.09, 12.0], [1.26, 6.49, 12.3], [3.78, 6.42, 12.44], [1.26, 1.2, 12.49], [3.78, 1.12, 12.63], [3.21, 8.82, 12.91], [2.52, 10.73, 12.94], [0.0, 4.92, 13.24], [3.21, 3.81, 13.25], [0.69, 8.25, 14.01], [2.52, 7.14, 14.01], [0.0, 1.33, 14.32], [0.69, 3.24, 14.34], [1.26, 10.94, 14.62], [3.78, 10.86, 14.76], [1.26, 5.64, 14.81], [3.78, 5.57, 14.95], [3.21, 1.96, 15.23], [2.52, 3.87, 15.25], [0.0, 9.37, 15.56], [3.21, 8.26, 15.56], [0.69, 1.39, 16.32], [2.52, 0.28, 16.33], [0.0, 5.78, 16.63], [0.69, 7.69, 16.66], [1.26, 4.08, 16.94], [3.78, 4.0, 17.08], [1.26, 10.09, 17.12], [3.78, 10.02, 17.26], [3.21, 6.41, 17.54], [2.52, 8.32, 17.57], [0.0, 2.51, 17.87], [3.21, 1.4, 17.88], [0.69, 5.84, 18.64], [2.52, 4.73, 18.65], [0.0, 10.23, 18.95], [0.69, 0.83, 18.97], [1.26, 8.53, 19.25], [3.78, 8.45, 19.39], [1.26, 3.23, 19.44], [3.78, 3.17, 19.6], [3.23, 10.86, 19.86], [2.53, 1.45, 19.89], [5.01, 6.93, 20.2], [3.2, 5.81, 20.24], [0.73, 10.33, 20.96], [2.49, 9.19, 20.94], [0.04, 3.32, 21.26], [0.7, 5.24, 21.28], [1.31, 1.68, 21.58], [3.81, 1.62, 21.7], [1.23, 7.68, 21.73], [3.76, 7.62, 21.9], [3.43, 4.09, 22.46], [2.42, 5.98, 22.27], [0.01, 0.11, 22.58], [3.34, 10.17, 22.5], [0.83, 3.43, 23.27], [2.57, 2.24, 23.34], [4.9, 7.83, 23.61], [0.8, 9.65, 23.64], [1.04, 6.2, 23.89], [3.55, 6.24, 23.97], [1.29, 0.8, 24.04], [3.77, 0.74, 24.13], [3.48, 8.74, 24.84], [2.52, 10.48, 24.41], [4.69, 4.67, 24.29], [3.25, 3.32, 25.01], [5.02, 2.26, 43.49], [5.01, 5.09, 43.49], [1.14, 3.68, 42.82], [3.85, 6.51, 42.82], [2.49, 5.11, 42.89], [2.5, 2.28, 42.89], [4.36, 6.48, 41.01], [0.63, 3.66, 41.0], [2.75, 4.62, 39.63], [2.25, 7.45, 39.64], [3.74, 6.1, 39.25], [1.26, 3.27, 39.25], [4.69, 2.34, 38.5], [0.31, 5.17, 38.5], [2.83, 6.3, 37.39], [2.17, 3.47, 37.39], [3.76, 2.54, 36.64], [1.23, 5.37, 36.64], [4.78, 4.01, 36.25], [0.22, 6.84, 36.25], [1.94, 4.92, 34.92], [3.06, 2.1, 34.92], [0.22, 3.01, 33.58], [4.78, 5.84, 33.58], [1.23, 4.47, 33.19], [3.77, 7.3, 33.19], [2.17, 6.37, 32.44], [2.83, 3.54, 32.44], [0.31, 4.68, 31.32], [4.68, 7.51, 31.31], [1.27, 6.57, 30.63], [3.75, 3.74, 30.53], [2.25, 2.39, 30.19], [2.72, 5.23, 30.18], [4.37, 3.41, 28.8], [0.54, 6.19, 28.86], [2.59, 7.45, 27.21], [2.46, 4.69, 27.23], [3.68, 3.15, 26.97], [1.23, 6.1, 27.16], [5.03, 4.84, 26.27], [0.16, 2.03, 26.46], [5.02, 7.92, 43.49], [5.01, 10.74, 43.49], [1.14, 9.33, 42.82], [3.85, 0.85, 42.82], [2.49, 10.76, 42.89], [2.5, 7.93, 42.89], [4.36, 0.83, 41.01], [0.63, 9.31, 41.0], [2.75, 10.28, 39.63], [2.25, 1.79, 39.64], [3.74, 0.45, 39.25], [1.26, 8.93, 39.25], [4.69, 8.0, 38.5], [0.31, 10.82, 38.5], [2.83, 0.65, 37.39], [2.17, 9.13, 37.39], [3.76, 8.2, 36.64], [1.23, 11.02, 36.64], [4.78, 9.66, 36.25], [0.22, 1.18, 36.25], [1.94, 10.57, 34.92], [3.06, 7.75, 34.92], [0.22, 8.66, 33.58], [4.78, 0.18, 33.58], [1.23, 10.13, 33.19], [3.77, 1.65, 33.19], [2.17, 0.72, 32.44], [2.83, 9.2, 32.44], [0.31, 10.32, 31.31], [4.69, 1.86, 31.32], [1.27, 0.92, 30.62], [3.75, 9.39, 30.51], [2.23, 8.05, 30.2], [2.74, 10.88, 30.18], [4.28, 9.03, 28.74], [0.57, 0.46, 28.89], [2.62, 1.69, 27.29], [2.29, 10.4, 26.47], [3.87, 8.82, 26.81], [1.01, 0.49, 27.1], [4.8, 10.52, 26.52], [0.2, 7.62, 26.26]], "relaxed_positions_A": [[0.89, 6.33, 6.91], [2.06, 5.0, 7.73], [0.14, 10.59, 7.58], [1.14, 0.82, 6.91], [1.35, 8.99, 7.69], [3.92, 8.88, 7.85], [0.92, 3.38, 7.88], [3.43, 3.36, 7.95], [3.42, 0.03, 8.27], [2.26, 1.74, 8.3], [0.12, 7.4, 8.42], [3.45, 6.15, 8.62], [0.9, 10.84, 9.39], [2.62, 9.5, 9.28], [4.83, 3.63, 9.57], [0.98, 5.5, 9.43], [1.15, 2.04, 10.0], [3.68, 1.97, 10.2], [1.32, 8.01, 10.12], [3.85, 7.97, 10.31], [3.19, 4.41, 10.62], [2.59, 6.34, 10.65], [4.98, 0.49, 10.97], [3.27, 10.61, 10.92], [0.64, 3.85, 11.64], [2.44, 2.75, 11.7], [0.01, 8.21, 11.99], [0.72, 10.09, 12.0], [1.26, 6.49, 12.3], [3.78, 6.42, 12.44], [1.26, 1.2, 12.49], [3.78, 1.12, 12.63], [3.21, 8.82, 12.91], [2.52, 10.73, 12.94], [0.0, 4.92, 13.24], [3.21, 3.81, 13.25], [0.69, 8.25, 14.01], [2.52, 7.14, 14.01], [0.0, 1.33, 14.32], [0.69, 3.24, 14.34], [1.26, 10.94, 14.62], [3.78, 10.86, 14.76], [1.26, 5.64, 14.81], [3.78, 5.57, 14.95], [3.21, 1.96, 15.23], [2.52, 3.87, 15.25], [0.0, 9.37, 15.56], [3.21, 8.26, 15.56], [0.69, 1.39, 16.32], [2.52, 0.28, 16.33], [0.0, 5.78, 16.63], [0.69, 7.69, 16.66], [1.26, 4.08, 16.94], [3.78, 4.0, 17.08], [1.26, 10.09, 17.12], [3.78, 10.02, 17.26], [3.21, 6.41, 17.54], [2.52, 8.32, 17.57], [0.0, 2.51, 17.87], [3.21, 1.4, 17.88], [0.69, 5.84, 18.64], [2.52, 4.73, 18.65], [0.0, 10.23, 18.95], [0.69, 0.83, 18.97], [1.26, 8.53, 19.25], [3.78, 8.45, 19.39], [1.26, 3.23, 19.44], [3.77, 3.17, 19.6], [3.21, 10.86, 19.85], [2.53, 1.44, 19.89], [5.01, 6.93, 20.19], [3.19, 5.81, 20.24], [0.72, 10.31, 20.96], [2.5, 9.18, 20.94], [0.05, 3.32, 21.25], [0.68, 5.24, 21.29], [1.32, 1.66, 21.58], [3.82, 1.61, 21.69], [1.23, 7.68, 21.73], [3.75, 7.62, 21.89], [3.43, 4.09, 22.45], [2.42, 5.98, 22.26], [0.02, 0.11, 22.58], [3.33, 10.18, 22.49], [0.84, 3.43, 23.26], [2.58, 2.24, 23.34], [4.9, 7.83, 23.6], [0.8, 9.65, 23.64], [1.04, 6.2, 23.9], [3.54, 6.24, 23.97], [1.29, 0.81, 24.06], [3.77, 0.74, 24.13], [3.47, 8.73, 24.82], [2.52, 10.48, 24.4], [4.69, 4.67, 24.27], [3.25, 3.32, 25.0], [5.02, 2.26, 43.47], [5.0, 5.09, 43.47], [1.14, 3.68, 42.8], [3.84, 6.51, 42.8], [2.48, 5.11, 42.87], [2.5, 2.28, 42.86], [4.36, 6.49, 40.98], [0.63, 3.66, 40.98], [2.75, 4.62, 39.61], [2.25, 7.45, 39.61], [3.74, 6.1, 39.22], [1.26, 3.27, 39.22], [4.68, 2.35, 38.48], [0.31, 5.17, 38.48], [2.83, 6.3, 37.37], [2.16, 3.48, 37.37], [3.76, 2.55, 36.61], [1.23, 5.37, 36.61], [4.78, 4.01, 36.23], [0.22, 6.84, 36.23], [1.94, 4.92, 34.89], [3.06, 2.1, 34.89], [0.22, 3.01, 33.55], [4.77, 5.84, 33.56], [1.23, 4.48, 33.17], [3.76, 7.3, 33.17], [2.16, 6.37, 32.42], [2.83, 3.55, 32.42], [0.3, 4.68, 31.3], [4.67, 7.51, 31.28], [1.26, 6.56, 30.59], [3.75, 3.74, 30.51], [2.25, 2.39, 30.17], [2.72, 5.22, 30.16], [4.38, 3.41, 28.78], [0.52, 6.19, 28.84], [2.57, 7.45, 27.19], [2.46, 4.68, 27.23], [3.68, 3.15, 26.95], [1.23, 6.09, 27.14], [5.02, 4.82, 26.26], [0.16, 2.03, 26.44], [5.02, 7.92, 43.47], [5.0, 10.74, 43.47], [1.14, 9.33, 42.8], [3.84, 0.85, 42.8], [2.48, 10.76, 42.87], [2.5, 7.93, 42.86], [4.36, 0.83, 40.98], [0.63, 9.31, 40.98], [2.75, 10.28, 39.61], [2.25, 1.79, 39.61], [3.74, 0.45, 39.22], [1.26, 8.93, 39.22], [4.68, 8.0, 38.48], [0.31, 10.83, 38.48], [2.83, 0.65, 37.37], [2.16, 9.13, 37.37], [3.76, 8.2, 36.61], [1.23, 11.03, 36.61], [4.78, 9.66, 36.23], [0.22, 1.18, 36.23], [1.94, 10.58, 34.89], [3.06, 7.75, 34.89], [0.22, 8.66, 33.55], [4.77, 0.18, 33.56], [1.23, 10.13, 33.17], [3.76, 1.65, 33.17], [2.16, 0.72, 32.42], [2.83, 9.2, 32.42], [0.31, 10.32, 31.29], [4.68, 1.85, 31.29], [1.27, 0.91, 30.59], [3.75, 9.38, 30.49], [2.23, 8.04, 30.18], [2.74, 10.87, 30.16], [4.28, 9.03, 28.72], [0.56, 0.46, 28.86], [2.62, 1.7, 27.28], [2.34, 10.39, 26.47], [3.86, 8.82, 26.79], [1.02, 0.49, 27.06], [4.84, 10.49, 26.49], [0.17, 7.6, 26.24]], "largest_force_eV_per_A": 0.025}, "run_times": ["structure search with the learned potential PET-MAD and D3 (180 atoms): 465 s on 16 vCPUs (AMD EPYC).", "r²SCAN+rVV10 potentials and edges of a bulk crystal in our DFT code, 2 runs (12 to 14 atoms): 9 to 10 s each on 16 vCPUs (Intel Xeon).", "HSE06 band edges of a bulk crystal in our DFT code, 2 runs (12 to 14 atoms): 10 to 11 s each on 16 vCPUs (AMD EPYC).", "r²SCAN+rVV10 relaxation of a slab in our DFT code, 3 runs (84 to 180 atoms): 70 to 1,042 s each on 16 vCPUs (Intel Xeon).", "r²SCAN+rVV10 single point of a slab in our DFT code, 3 runs (84 to 180 atoms): 56 to 189 s each on 16 vCPUs (Intel Xeon)."]}